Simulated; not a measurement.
{"formula": "CmAtO5", "space_group": "C2/c", "property": "Bader charges", "method": {"name": "r²SCAN, with Bader's analysis of the density", "program": "our DFT code", "known_error": "In our tests on over 100 crystals, our DFT code's and VASP's mean charges of an element differed by 0.01 e in the median, and by about 0.3 e at most, in perchlorates, where our DFT code's match a calculation with all the electrons."}, "notes": ["Sites are numbered by element in the order of the structure's list, and are given only where an element's atoms differ by 0.05 e or more.", "A Bader charge is not an oxidation state: in a salt it's usually smaller, and in an alloy it also counts how the atoms share the space.", "Our own script averages the atoms' charges, and gives any maximum of the density on a bond between two like atoms of a non-metal or metalloid to those atoms.", "Electrons between the atoms, as in an electride, count as an atom's unless the density has a maximum there.", "The values leave out spin–orbit coupling.", "The remaining notes are on the crystal's structure and ground state.", "Nearly all the compounds of At and Cm from which the hull is built are copies of like elements' compounds, so a missing competing phase is likelier than usual.", "Spin–orbit coupling, left out unless a result names it, is strong in At. In our r²SCAN tests it raised four astatides' formation energies by 0.2 eV per At atom, lowered KAtF₄'s by as much, and narrowed the astatides' gaps by up to 0.9 eV.", "A partly filled 5f shell has several states in r²SCAN, and a calculation can end in one that is up to 0.1 eV per atom above the lowest, with another gap and another ranking of the magnetic orders.", "The ground state's moments on curium are the spins alone, without the orbital moments that spin–orbit coupling brings. The real moments on curium, and their order, may be quite different, or they may vanish.", "r²SCAN can choose the wrong magnetic order in a metal."], "caution": "The crystal's structure or ground state is in some doubt; see the notes after the results.", "structure": {"cell": {"a": 9.184, "b": 6.638, "c": 7.965, "beta": 115.75}, "sites": [["Cm", "4e", 0, 0.463, 0.25], ["At", "4a", 0, 0, 0], ["O", "4e", 0, 0.0889, 0.25], ["O", "8f", 0.0075, 0.3001, 0.9709], ["O", "8f", 0.237, 0.0126, 0.6211]], "relaxed_in": "r²SCAN", "starting_structure": "a guess, made by putting other elements into another crystal's structure, with its cell estimated from like compounds, by learned potentials and a fit to DFT's volumes"}, "values": {"mean_charges_e": {"Cm": 2.33, "At": 3.27, "O": -1.12}, "charges_of_unlike_sites_e": {"O1": -1.16, "O2": -1.13, "O3": -1.08}, "mean_basin_volumes_Å3": {"Cm": 16.6, "At": 12.1, "O": 16.1}}, "ground_state": {"method": "r²SCAN", "program": "our DFT code", "energy_above_hull_meV_per_atom": 140, "magnetic_order": "antiferromagnetic"}, "notes_on_the_results": {"notes": ["The remaining notes are on the crystal's structure and ground state.", "One compound that might be among its lowest competing phases, CmAt₃O₉ (structure by analogy, space group P2_1/c, with 52 atoms in its primitive cell), went uncalculated, so the energy above the hull may be too low.", "r²SCAN puts the filled 5f levels of curium too high and the empty ones too low, which can close a gap. Such salts are usually insulators, so the real crystal may well have a gap.", "Spin–orbit coupling takes the ground state's density of states at the Fermi level from 0.04 to 0.00 per eV per atom."]}, "run_times": {"this_property": ["Our DFT code, r²SCAN single point with Bader charges (28 atoms, 216 k-points, spin-polarised): 2.0 min on 16 vCPUs (Intel Xeon)."]}}